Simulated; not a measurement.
{"property": "ideal shear strength", "host": "NiAl", "host_structure": "B2", "load": "shear on (1 1 0) along [0 0 1]", "hydrostatic_pressure_GPa": -2, "series": ["The ideal strength of B2 NiAl in shear on (1 1 0) along [0 0 1], by pressure"], "definition": "The crystal's (1 1 0) planes, whose normal is z, are sheared evenly towards [0 0 1], which is x, with its atoms and the other five stresses relaxed. The pressure, which is negative in tension, is applied first and kept. Strains are from that state, and stresses are beyond it. The ideal strength is the first peak of the true stress against the engineering strain, along a path that keeps the cell's periodicity and the symmetry that the load leaves. It is an upper bound for a crystal with no defects, and real ones usually fail far below it.", "method": "r²SCAN, PBEsol and RPBE each relaxed the crystal and followed its own path, in VASP 6.6.1 (a patched build), in a cell of 2 atoms with 6,750 k-points and Methfessel–Paxton smearing of 0.2 eV. All values are from plane waves to 600 eV and the PAW datasets Ni_sv_GW and Al. Stresses were corrected for the basis's Pulay stress. An optimiser of ours relaxed whatever the load's symmetry leaves free, until what was left should change the stress by about 1% or 0.02 GPa, though a point, even the peak, can be some 6% high where the crystal is about to give way. The highest point was then nudged, within that symmetry, and relaxed again more tightly. A fall of under 2% or 0.12 GPa isn't counted as a peak. The peak is the highest calculated point, so its strain can be off by half a step, and its stress can be about 2% low. The runs had no spin, and at the highest stress a start from parallel moments found no lower state. r²SCAN's path was tested near its highest stress, and further back if it was unstable there. The test took the phonons by finite displacements (Phonopy), at the 16 wavevectors of a supercell of 32 atoms with 192 k-points, and long waves in every direction from the elastic constants under that stress. It misses instabilities at other wavevectors, and any that has healed by that strain. Wavevectors are in the conventional cell's reciprocal vectors. There is no spin–orbit coupling, zero-point motion or temperature.", "known_errors": "Values of this sort haven't been checked against measurements. In a sample of cases, a finer k-mesh with less smearing moved most peaks by under 1%, but several metals' by up to 7%. Where a curve pauses, the mesh can also decide whether that pause counts as the first peak, and so change the value severalfold. Single points in a second code, our DFT code, on the same structures gave most peak stresses within 2%, and all over 1 GPa within 6%. A metal's first slope is less certain than its peak. ", "peak_stress_GPa": {"r2SCAN": 17.9, "PBEsol": 16.2, "RPBE": 13.9}, "strain_at_the_peak_percent": {"r2SCAN": 24.5, "PBEsol": 24.5, "RPBE": 24.5}, "how_the_path_ends": {"r2SCAN, PBEsol and RPBE": "The stress passes through a smooth peak."}, "earlier_instability": "In r²SCAN the path becomes unstable at about 18.8% strain and 17.1 GPa, which is 96% of its highest stress, by a soft phonon at q = (0.5, 0.5, 0). Beyond that the crystal would leave this path. It may fail there, or turn into a less symmetric form that carries more, which wasn't followed.", "unstrained_crystal": {"space_group": "Pm-3m (221)", "conventional_cell_to_which_the_indices_refer": {"r2SCAN": {"a_ang": 2.871}, "PBEsol": {"a_ang": 2.876}, "RPBE": {"a_ang": 2.929}}, "structure_r2SCAN": {"cell_ang": [[0.0, 2.03, 2.03], [0.0, -2.03, 2.03], [2.871, 0.0, 0.0]], "atoms_ang": ["Ni 0.000 0.000 0.000", "Al 1.436 0.000 2.030"]}}, "path_r2SCAN": {"columns": ["strain_percent", "stress_GPa", "enthalpy_meV_per_atom", "volume_change_percent", "strain_along_z_percent", "the_Ni–Al_bond_that_stretches_most_ang"], "rows": ["0.0 | 0.0 | 0.0 | 0.0 | 0.0 | 2.487", "1.4 | 1.79 | 0.9 | 0.0 | 0.0 | 2.504", "3.5 | 4.45 | 5.7 | 0.1 | 0.2 | 2.531", "7.0 | 8.66 | 22.8 | 0.4 | 0.9 | 2.581", "10.5 | 12.3 | 50.4 | 0.9 | 2.0 | 2.635", "14.0 | 15.1 | 86.3 | 1.6 | 3.2 | 2.693", "17.5 | 16.8 | 128.4 | 2.4 | 4.8 | 2.755", "21.0 | 17.6 | 173.8 | 3.3 | 6.4 | 2.818", "24.5 | 17.9 | 220.4 | 4.2 | 7.9 | 2.882", "28.0 | 17.6 | 266.7 | 5.2 | 9.6 | 2.948", "31.5 | 16.9 | 312.1 | 6.2 | 11.2 | 3.013"]}, "path_PBEsol_strain_percent_and_stress_GPa": "0.0 0.0; 1.4 1.67; 3.5 4.16; 7.0 8.08; 10.5 11.4; 14.0 13.9; 17.5 15.5; 21.0 16.1; 24.5 16.2; 28.0 15.9", "path_RPBE_strain_percent_and_stress_GPa": "0.0 0.0; 1.4 1.46; 3.5 3.62; 7.0 7.02; 10.5 9.91; 14.0 12.1; 17.5 13.4; 21.0 13.8; 24.5 13.9; 28.0 13.5", "at_the_highest_stress_r2SCAN": {"space_group": "C2/m (12)", "stresses_xx_yy_zz_yz_xz_xy_GPa_tension_positive": [0.0, 0.0, -0.02, 0.0, 17.9, 0.0], "bonds_in_the_cell_with_their_lengths_unstrained_and_here_ang": ["2 Ni–Al: 2.49 to 2.88", "2 Ni–Ni: 2.87 to 3.04", "2 Al–Al: 2.87 to 3.04", "4 Ni–Al: 2.49 to 2.47", "1 Ni–Ni: 2.87 to 2.75", "1 Al–Al: 2.87 to 2.75", "2 Ni–Al: 2.49 to 2.36"], "structure": {"cell_ang": [[0.497, 2.047, 2.192], [0.497, -2.047, 2.192], [2.749, 0.0, 0.0]], "atoms_ang": ["Ni 0.000 0.000 0.000", "Al 1.872 0.000 2.192"]}}, "run_times": ["r²SCAN relaxation of the crystal, in VASP, 2 runs (2 atoms): 90 to 230 s each on 16 vCPUs (AMD EPYC).", "r²SCAN relaxations along the path, in VASP, 2 runs (2 atoms): 769 to 1,302 s each on 16 vCPUs (AMD EPYC).", "r²SCAN single point at the peak, and a trial of moments, in VASP (2 atoms): 557 s on 16 vCPUs (Intel Xeon).", "r²SCAN phonons and stiffness of the unstrained crystal, in VASP (32 atoms): 2,996 s on 32 vCPUs (AMD EPYC).", "r²SCAN phonons and stiffness of the strained crystal, in VASP, 3 runs (32 atoms): 9,463 to 16,649 s each on 32 vCPUs (AMD EPYC).", "PBEsol relaxation of the crystal, in VASP (2 atoms): 29 s on 16 vCPUs (AMD EPYC).", "PBEsol relaxations along the path, in VASP (2 atoms): 923 s on 16 vCPUs (AMD EPYC).", "RPBE relaxation of the crystal, in VASP (2 atoms): 40 s on 16 vCPUs (AMD EPYC).", "RPBE relaxations along the path, in VASP (2 atoms): 1,008 s on 16 vCPUs (AMD EPYC)."]}